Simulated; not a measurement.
{"series": "Diffusion of In along grain boundaries of Ni (fcc)", "what_changes": "the boundary", "about": "These values are gathered from the members' own records, and the series may have further members that aren't given here. A pair of members is compared in the methods that have both. The methods disagree on it if two put it in opposite orders, each by more than any stated margin, and it's otherwise too close to tell if one is within that margin. Signs are counted likewise. A percentage is null where the mean size is within the margin. Agreement between methods doesn't show that they're right.", "quantities": [{"quantity": "activation energy in the easiest direction, in eV", "methods_and_checks": ["Each activation energy counts from the lowest state in its own cell, so a boundary that binds the mover can have a higher one than the crystal and still carry more. H, B, C, N and O were made to travel only as interstitials. This sort missed its lab check, of activation energies in metals. Differences between guests in one metal were off by 0.41 eV, or 148% of their measured size. Differences between metals' self-diffusion were off by 0.50 eV, or 54% of their measured size. Most guests' measurements are of the triple product, which includes segregation, and were compared with the route's top over the guest in the perfect crystal. The median of three of our higher-energy boundaries stood for a polycrystal. Each was taken in its easiest direction, though a real polycrystal needs the harder ones too."], "members": [{"member": "Σ9 (221)[1-10] symmetric tilt boundary"}, {"member": "Σ5 (310)[001] symmetric tilt boundary"}, {"member": "Σ5 (210)[001] symmetric tilt boundary"}]}, {"quantity": "segregation energy of the lowest state, in eV (negative where it's bound)", "methods_and_checks": ["Each activation energy counts from the lowest state in its own cell, so a boundary that binds the mover can have a higher one than the crystal and still carry more. H, B, C, N and O were made to travel only as interstitials. This sort missed its lab check, of activation energies in metals. Differences between guests in one metal were off by 0.41 eV, or 148% of their measured size. Differences between metals' self-diffusion were off by 0.50 eV, or 54% of their measured size. Most guests' measurements are of the triple product, which includes segregation, and were compared with the route's top over the guest in the perfect crystal. The median of three of our higher-energy boundaries stood for a polycrystal. Each was taken in its easiest direction, though a real polycrystal needs the harder ones too."], "members": [{"member": "Σ9 (221)[1-10] symmetric tilt boundary"}, {"member": "Σ5 (310)[001] symmetric tilt boundary"}, {"member": "Σ5 (210)[001] symmetric tilt boundary"}]}, {"quantity": "activation energy in the easiest direction less the perfect crystal's, in eV", "methods_and_checks": ["Each activation energy counts from the lowest state in its own cell, so a boundary that binds the mover can have a higher one than the crystal and still carry more. H, B, C, N and O were made to travel only as interstitials. This sort missed its lab check, of activation energies in metals. Differences between guests in one metal were off by 0.41 eV, or 148% of their measured size. Differences between metals' self-diffusion were off by 0.50 eV, or 54% of their measured size. Most guests' measurements are of the triple product, which includes segregation, and were compared with the route's top over the guest in the perfect crystal. The median of three of our higher-energy boundaries stood for a polycrystal. Each was taken in its easiest direction, though a real polycrystal needs the harder ones too."], "members": [{"member": "Σ9 (221)[1-10] symmetric tilt boundary"}, {"member": "Σ5 (310)[001] symmetric tilt boundary"}, {"member": "Σ5 (210)[001] symmetric tilt boundary"}]}, {"quantity": "activation energy of that mover's dilute flux in the easiest direction less the perfect crystal's, in eV (with the segregation energy counted)", "methods_and_checks": ["Each activation energy counts from the lowest state in its own cell, so a boundary that binds the mover can have a higher one than the crystal and still carry more. H, B, C, N and O were made to travel only as interstitials. This sort missed its lab check, of activation energies in metals. Differences between guests in one metal were off by 0.41 eV, or 148% of their measured size. Differences between metals' self-diffusion were off by 0.50 eV, or 54% of their measured size. Most guests' measurements are of the triple product, which includes segregation, and were compared with the route's top over the guest in the perfect crystal. The median of three of our higher-energy boundaries stood for a polycrystal. Each was taken in its easiest direction, though a real polycrystal needs the harder ones too."], "members": [{"member": "Σ9 (221)[1-10] symmetric tilt boundary"}, {"member": "Σ5 (310)[001] symmetric tilt boundary"}, {"member": "Σ5 (210)[001] symmetric tilt boundary"}]}]}